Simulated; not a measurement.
{"formula": "Sc3Pt3CuGe2", "space_group": "P-62m", "property": "Bader charges", "method": {"name": "r²SCAN, with Bader's analysis of the density", "program": "our DFT code", "known_error": "In our tests on over 100 crystals, our DFT code's and VASP's mean charges of an element differed by 0.01 e in the median, and by about 0.3 e at most, in perchlorates, where our DFT code's match a calculation with all the electrons."}, "notes": ["A Bader charge is not an oxidation state: in a salt it's usually smaller, and in an alloy it also counts how the atoms share the space.", "Our own script averages the atoms' charges, and gives any maximum of the density on a bond between two like atoms of a non-metal or metalloid to those atoms.", "Electrons between the atoms, as in an electride, count as an atom's unless the density has a maximum there.", "The values leave out spin–orbit coupling."], "structure": {"cell": {"a": 6.597, "c": 3.97}, "sites": [["Sc", "3f", 0.4062, 0, 0], ["Pt", "3g", 0.7547, 0, 0.5], ["Cu", "1a", 0, 0, 0], ["Ge", "2d", "1/3", "2/3", 0.5]], "relaxed_in": "r²SCAN", "starting_structure": "a guess, made by putting other elements into another crystal's structure, and relaxing or resizing it with learned potentials"}, "values": {"mean_charges_e": {"Sc": 1.64, "Pt": -1.16, "Cu": -0.04, "Ge": -0.7}, "mean_basin_volumes_Å3": {"Sc": 10.7, "Pt": 22.3, "Cu": 11.9, "Ge": 19.4}}, "ground_state": {"method": "r²SCAN", "program": "our DFT code", "energy_above_hull_meV_per_atom": 22, "magnetic_order": "none"}, "run_times": {"this_property": ["Our DFT code, r²SCAN single point with Bader charges (9 atoms, 832 k-points): 37 s on 4 vCPUs (AMD EPYC)."]}}